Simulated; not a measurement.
{"reaction": "ScCl3 + CH3C(O)OH → Sc(CH3C(O)O)Cl2 + HCl", "what": "Protolysis in the gas: the CH3C(O)O of CH3C(O)OH takes the place of Cl on Sc, and that leaves with its H.", "abbreviations": {"CH3C(O)O": "acetate"}, "about": "One reaction of two uncharged molecules in the gas. The first is a precursor for atomic layer or chemical vapour deposition, a fragment of one or the product of its earlier exchanges, and the other a co-reactant, etchant, by-product or radical that it may meet. Such reactions run where doses overlap, and are only analogues of those on a surface. The reaction was listed by rule, so the same pair may react faster in another way, and its molecules may never have been made. Each is taken as a monomer, though some, such as BH3 and many of Al's, dimerise. Formulas show which atoms are joined, and no multiple bonds.", "method": {"program": "PySCF 2.15.1, in Gaussian basis sets with density fitting. Elements beyond Kr have scalar-relativistic core potentials, and lighter ones no relativity.", "search": "The learned potential OrbMol-v2 searched each molecule's shapes, conformers and spins. It sought the path from random guesses with the bonds half made, and by drawing the free molecules together, and followed each saddle down on both sides. Isomers of one complex are taken to interconvert freely.", "structures": "The lowest few forms of each molecule and the lowest path's saddles were relaxed in ωB97X-D3(BJ), in def2-TZVP with def2-SVP on C and H. So were that path's intermediates, and the reactants' complex and the deepest one where the potential binds them by over 34 kJ/mol, in one whole spin. That functional also gave the harmonic vibrations (by finite differences), the dipoles, the Mayer bond orders and the Hirshfeld charges, whose free atoms are spherical, spin-restricted Hartree–Fock ones.", "energies": "Single points on those structures in def2-TZVPD, with no counterpoise correction. ωB97M-V is the main method, and each molecule has the spin that is lowest in it. Open shells are unrestricted, and so is a singlet saddle, pair's complex or molecule with a partly filled d shell, where ωB97X-D3(BJ) finds that lower. Those states were tested for stability only in that functional, from which the others start. The d⁰ molecules of Cr, Ru and Os were tested too, unless a doubt says otherwise, but are taken as open shells only where all four functionals prefer that by 8 kJ/mol or more, since exact exchange favours it. Other singlet molecules are restricted and untested. r²SCAN has no exact exchange, and usually puts barriers too low. Spin–orbit coupling is left out, but for the levels of free O, OH and halogen atoms, which are from separate first-order PBE0 runs in our DFT code.", "CCSD(T)": "On restricted Hartree–Fock orbitals with a frozen core, in def2-TZVPP, plus MP2's change on going to def2-QZVPP. It isn't extrapolated to a complete basis. Transition metals' outer s and p shells, and the d shells of Ga to Br and In to I, are correlated in these valence bases with no counterpoise correction, which overbinds their saddles and complexes (by up to 26 kJ/mol, or 39%, in a few tests in MP2).", "thermal_terms": "Ideal gases at 1 bar, of rigid rotors with unscaled harmonic vibrations, each in one conformer. The entropy of modes under about 100 cm⁻¹ is damped by Grimme's formula. All the methods share these terms.", "rates": "Transition-state theory from the free reactants over each saddle, with Eckart's tunnelling. That is in series with their meeting, as hard spheres 5 Å across, and with the products' parting, by detailed balance with such a meeting (or for a single product, with its falling apart at kT/h). They're forward rates, in the limit of high pressure, with any complex in a steady state. An error of 10 kJ/mol changes one eightfold at 300 °C. The shared entropies' error can be tenfold too, and isn't in the spread."}, "known_errors": ["Against measurements on small molecules, ωB97M-V missed three of our five marks. Its reaction enthalpies are off by 7 kJ/mol on average (8%) in 27 cases with no transition metal, which passed, and by 20 (24%) in 14 with one, which missed. Its 16 rates of abstraction are off threefold on average, which passed. Its 12 other rates are off twentyfold, and their changes between like cases by 106%, which missed. The worst are its only two of transition metals: Ti(NMe2)4 with NH3 is ten million times too slow, for no known reason, and Fe(CO)4 with H2, which changes spin, 20,000 times too fast. Its 20 activation energies are off by 7 kJ/mol (42%), which missed. In that order CCSD(T), which lacks that Ti case, is off by 6%, 16%, elevenfold, eightfold and 21%. Four more cases have no calculated rate. Nearly all the rates are of silanes and germanes, and none is of Mo, W, Ru, Rh or Ir, nor of an exchange between centres, a silylation, an addition to an oxo or a transfer of O.", "In 47 random cases with a rate, most of them small, a separate search from other random starts gave one over ten times higher in 1 (2%), by 300,000 times, and over ten times lower in 2.", "DFT refines only the potential's lowest saddle for a stage, unless that fails. "], "molecules": {"ScCl3": {"spin": "singlet", "reacting_bonds": ["Sc–Cl 2.27 Å, order 1.09"], "charges_e": ["Sc +0.70"], "dipole_D": 0.01, "symmetry_number": 6}, "CH3C(O)OH": {"spin": "singlet", "reacting_bonds": ["H–O 0.97 Å, order 0.95"], "dipole_D": 1.77, "symmetry_number": 1}, "Sc(CH3C(O)O)Cl2": {"spin": "singlet", "reacting_bonds": ["Sc–O 2.07 Å, order 0.57; summed over that group's 2 donor atoms, 1.13"], "charges_e": ["Sc +0.65"], "dipole_D": 4.67, "symmetry_number": 2}, "HCl": {"spin": "singlet", "reacting_bonds": ["H–Cl 1.28 Å, order 0.99"], "dipole_D": 1.26, "symmetry_number": 1}}, "reaction_enthalpy_at_298_K_kJ_mol": {"ωB97M-V": -70.8, "PW6B95-D3(BJ)": -67.0, "PBE0-D3(BJ)": -65.3, "r²SCAN-D4": -70.2, "CCSD(T)": -78.5, "range": "13.2 kJ/mol, 19% of their mean size", "signs": "agree"}, "of_which_zero_point_kJ_mol": -11.7, "reaction_entropy_at_298_K_J_mol_K": -27.8, "ωB97M-V_reaction_free_energy_at_1_bar_kJ_mol": {"100 °C": -60.2, "200 °C": -57.3, "300 °C": -54.4, "400 °C": -51.7}, "paths": [{"whole_spin": "singlet", "tries": 64, "path": "The lowest found. A lower one may exist.", "stages": [{"saddle_between": "the reactants' complex and the products' complex, by descents in DFT", "imaginary_mode_cm-1": "298i", "enthalpy_over_the_free_reactants_at_298_K_kJ_mol": {"ωB97M-V": -80.4, "PW6B95-D3(BJ)": -75.7, "PBE0-D3(BJ)": -82.3, "r²SCAN-D4": -92.0, "CCSD(T)": -86.9, "range": "16.3 kJ/mol, 20% of their mean size", "signs": "agree"}, "of_which_zero_point_kJ_mol": -10.1, "entropy_at_298_K_J_mol_K": -166.3, "parting": ["Sc–Cl 2.56 Å, order 0.49", "H–O 1.46 Å, order 0.16"], "forming": ["Sc–O 2.07 Å, order 0.56; summed over that group's 2 donor atoms, 0.84", "H–Cl 1.39 Å, order 0.73"], "charge_on_the_first_reactants_atoms_e": -0.01, "structure_Å": "Sc 0.00 0.00 0.00; Cl 0.93 -1.58 1.79; Cl -1.57 -0.94 -1.35; Cl 1.94 0.56 -1.06; C -2.38 2.08 2.60; H -2.56 1.67 3.60; H -2.01 3.11 2.65; H -3.34 2.09 2.04; C -1.43 1.22 1.83; O -0.73 1.71 0.89; O -1.36 -0.03 2.07; H -0.22 -0.92 2.21"}], "lowest_complexes_found": [{"what": "the reactants' complex", "enthalpy_over_the_free_reactants_at_298_K_kJ_mol": {"ωB97M-V": -165.2, "PW6B95-D3(BJ)": -159.3, "PBE0-D3(BJ)": -165.6, "r²SCAN-D4": -167.6, "range": "8.3 kJ/mol, 5% of their mean size", "signs": "agree"}, "entropy_at_298_K_J_mol_K": -161.0, "parting": ["Sc–Cl 2.36 Å, order 0.83", "H–O 1.00 Å, order 0.86"], "forming": ["Sc–O 2.09 Å, order 0.39", "H–Cl 2.07 Å, order 0.17"], "charge_on_the_first_reactants_atoms_e": -0.25}]}], "rates": {"°C": [100, 200, 300, 400], "log10_rate_constant_cm3_per_molecule_and_s": {"ωB97M-V": [-9.5, -9.4, -9.4, -9.4], "PW6B95-D3(BJ)": [-9.5, -9.4, -9.4, -9.5], "PBE0-D3(BJ)": [-9.5, -9.4, -9.4, -9.4], "r²SCAN-D4": [-9.5, -9.4, -9.4, -9.4], "CCSD(T)": [-9.5, -9.4, -9.4, -9.4], "range": [0.0, 0.0, 0.0, 0.1]}, "ωB97M-V_log10_chance_per_collision": [0.0, 0.0, 0.0, -0.1], "ωB97M-V_limited_at_300_°C_by": "the reactants' meeting, so this is only a ceiling, and the need to line up can make the real rate far lower", "ωB97M-V_tunnelling_factor_at_the_highest_saddle": [1.0, 1.0, 1.0, 1.0]}, "doubts": ["Some of these results are doubtful; see the notes after them."], "notes_on_the_results": {"doubts": ["Its highest saddle lies below the free reactants in electronic energy, where transition-state theory overstates the rate. No barrier was sought on the way into the complex before it."]}, "run_times": ["search over shapes, conformers and spins, with the learned potential OrbMol-v2, 4 runs (2 to 10 atoms): 10 to 23 s each on 4 vCPUs (AMD EPYC).", "ωB97X-D3(BJ) relaxations and vibrations, and single points in four functionals, in PySCF, 2 runs (4 to 10 atoms): 77 to 451 s each on 8 vCPUs (AMD EPYC).", "ωB97X-D3(BJ) relaxations and vibrations, and single points in four functionals, in PySCF, 2 runs (2 to 8 atoms): 8 to 142 s each on 4 vCPUs (AMD EPYC).", "search for a reaction's path, with the learned potential OrbMol-v2 (12 atoms): 283 s on 16 vCPUs (Intel Xeon).", "ωB97X-D3(BJ) saddle search and vibrations, and single points in four functionals, in PySCF (12 atoms): 1,610 s on 8 vCPUs (AMD EPYC).", "ωB97X-D3(BJ) relaxation of a complex, its vibrations, and single points in four functionals, in PySCF (12 atoms): 673 s on 8 vCPUs (AMD EPYC).", "CCSD(T) in a triple-zeta basis, and MP2 in that and a quadruple-zeta one, in PySCF, 2 runs (10 to 12 atoms): 1,439 to 1,698 s each on 16 vCPUs (AMD EPYC).", "CCSD(T) in a triple-zeta basis, and MP2 in that and a quadruple-zeta one, in PySCF, 2 runs (4 to 8 atoms): 94 to 182 s each on 8 vCPUs (AMD EPYC).", "CCSD(T) in a triple-zeta basis, and MP2 in that and a quadruple-zeta one, in PySCF (2 atoms): 4 s on 4 vCPUs (AMD EPYC)."]}